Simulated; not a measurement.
{"subject": "Diffusion of the O vacancy, at charge +2, along the Σ13 (510)[001] symmetric tilt boundary of MgO (rock salt)", "series": ["Vacancies, alone or with a guest, diffusing along the Σ13 (510)[001] symmetric tilt boundary of MgO (rock salt), in which the moving element or its charge changes", "Diffusion of the O vacancy, at charge +2, along grain boundaries of MgO (rock salt), in which the boundary changes"], "method": "Plane-wave PAW r²SCAN, at a cutoff of 540 eV, with no spin–orbit coupling, zero-point energy, tunnelling or entropy. The periodic cell has 292 sites and one defect, 8.4 Å from its images. Its size is fixed, as are the atoms at its second boundary, 16.5 Å away. The perfect crystal's cell has 128 sites, and meshes that are about as dense. A learned potential proposed the defect's forms and the hops between them, some of several atoms at once, within about 4.5 Å of the boundary. An optimiser of ours then relaxed on r²SCAN's forces the forms that might be lowest, and the forms and saddles of the lowest routes, aiming at 0.03 eV/Å, on 3 k-points and with a Gaussian smearing of 0.01 eV. Those runs had no spin. For some lesser hop it found only a path that stays under the route's top, and no saddle. Hops in which atoms pass from site to site in a ring round the cell were left out. Each relaxed hop was traced from end to end, in steps that move no atom by more than about 0.7 Å, so a short one may have no points but its ends and its top. No frequencies were calculated. Each energy is a single point on 3 k-points, with a search for lower electronic states, extrapolated from a smearing of 0.01 eV. In the hybrids that search is the program's lighter one. The other methods are such single points on r²SCAN's deciding structures, on 3 k-points, scaled to their own volume of MgO: HSE06 (510 eV, lengths × 0.9995), DD-PBE0 (510 eV, lengths × 0.9958) and PBEsol (510 eV, lengths × 1.0027). Lengths, charges and moments are r²SCAN's. DD-PBE0 is a dielectric-dependent hybrid, whose share of exact exchange, 0.333, is one over r²SCAN's electronic permittivity of the host. The cell's charge is fixed, on a uniform background, with no correction for its images. Levels are means over the k-points, counted from the perfect crystal's valence edge. One with little share near the defect is the host's. The cell's charge bends the bands, and so shifts them by tenths of an eV or more. A route is a chain of hops that carries the defect on without end, at least partly along the named direction, and its migration barrier is its highest point over that defect's lowest form. Of the host's atoms only O was sent from site to site, so forms and routes with antisites weren't sought, though any that turned up count. They could raise or lower the barrier. The clean boundary has the crystal's composition, and a strongly bound defect may mean that a real one doesn't. Each migration barrier counts from the lowest state in its own cell, so where the boundary binds the mover it can have a higher one than the crystal and still carry more.", "known_errors": "In random cases with a gap, a second search, twice as hard and on another potential, changed the easiest direction's value by 0.14 eV on average (10% of the mean value), and by over 0.1 eV in 2 of 12, and the other direction's by 0.05 eV on average (3% of the mean value), and by over 0.1 eV in 1 of 10. In tests, mostly of metals' grain boundaries, a new search in a cell of about twice the area changed the easiest direction's value by 0.15 eV on average (8% of the mean value), and by over 0.1 eV in 7 of 12, and the other direction's by 0.13 eV on average (6% of the mean value), and by over 0.1 eV in 3 of 11. One ordered boundary or interface at 0 K isn't a real one, which is more disordered and has many routes.", "lab_check": "This sort missed its lab check, of migration barriers in oxides. The mean error of r²SCAN was 2.69 eV for 6 measured activation energies, none in HfO₂ (75% of their size, with all of ours too low). Differences between movers in one oxide were off by 2.33 eV, or 166% of their measured size. A measured one can include the cost of forming the defect, which a migration barrier doesn't.", "clean_boundary": {"method": "r²SCAN", "crystal": "rock salt", "sigma": 13, "disorientation_deg": 22.62, "energy_J_m2": 1.696, "excess_volume_A": 1.26, "work_of_separation_J_m2": 1.1, "roomiest_hole_radius_A": 2.94, "roomiest_hole_radius_in_the_bulk_A": 1.82, "repeat_in_coincidence_cells": 1, "found_by": "A search of 499 trials on interatomic potentials, ranked by the learned PET-MAD, varied the grains' slide, the boundary's number of atoms and its repeat, at the crystal's composition. r²SCAN relaxed the lowest candidates, and this is the lowest of those that ended soundly, or the simplest that ties with it."}, "gap_of_the_perfect_crystal_eV": {"r²SCAN": 5.69, "HSE06": 6.56, "DD-PBE0": 8.27, "PBEsol": 4.62}, "in_the_perfect_crystal": [{"defect": "the O vacancy", "searched": {"PET-MAD": {"starts": 5, "forms": 1, "paths": 4}, "r²SCAN": {"forms": 1, "paths": 1}}, "forms": [{"form": "A", "emptiest_O_site_before_it_was_emptied": {"neighbours_A": {"Mg": [2.1, 2.1, 2.1, 2.1, 2.1, 2.1]}, "next_atom_beyond_those_A": 2.97, "Voronoi_volume_A3": 9.3}, "nearest_atom_to_that_site_now_A": 2.3, "levels": {"r²SCAN": {"highest_filled": {"eV": -0.15, "share_near_the_defect": 0.06}, "lowest_empty": {"eV": 3.03, "share_near_the_defect": 0.93}}, "HSE06": {"highest_filled": {"eV": -0.16, "share_near_the_defect": 0.06}, "lowest_empty": {"eV": 3.92, "share_near_the_defect": 0.94}}}, "over_the_lowest_form_eV": {"r²SCAN": 0.0}}], "main_hops": [{"hop": 1, "between_forms": ["A", "A"], "atoms_that_move_A": [["O", 2.83]], "O_at_the_top": {"neighbours_A": {"Mg": [1.81, 1.81]}, "next_atom_beyond_those_A": 2.56, "Voronoi_volume_A3": 11.7, "Bader_charge_e": -1.72}, "levels": {"r²SCAN": {"highest_filled": {"eV": 0.38, "share_near_the_defect": 0.89}, "lowest_empty": {"eV": 4.36, "share_near_the_defect": 0.9}}, "HSE06": {"highest_filled": {"eV": 0.35, "share_near_the_defect": 0.88}, "lowest_empty": {"eV": 5.23, "share_near_the_defect": 0.9}}}, "top_over_its_two_ends_eV": {"r²SCAN": [2.23, 2.23]}, "top_over_the_lowest_form_eV": {"r²SCAN": 2.23}}], "lowest_route_in_any_direction": {"hops_in_a_repeat": 1, "repeat_A": 2.97, "highest_hop": 1, "migration_barrier_eV": {"r²SCAN": 2.23, "HSE06": 2.17, "DD-PBE0": 2.22, "PBEsol": 2.07}}}], "at_the_boundary": [{"defect": "the O vacancy", "searched": {"PET-MAD": {"starts": 50, "forms": 18, "paths": 141}, "r²SCAN": {"forms": 19, "paths": 14, "further_tops_looked_at": 40}}, "forms": [{"form": "A", "emptiest_O_site_before_it_was_emptied": {"height_A": 0.97, "neighbours_A": {"Mg": [1.92, 1.98, 2.07, 2.1, 2.1]}, "next_atom_beyond_those_A": 2.8, "Voronoi_volume_A3": 11.5}, "nearest_atom_to_that_site_now_A": 2.06, "levels": {"r²SCAN": {"highest_filled": {"eV": 0.34, "share_near_the_defect": 0.0}, "lowest_empty": {"eV": 2.69, "share_near_the_defect": 0.85}}, "HSE06": {"highest_filled": {"eV": 0.3, "share_near_the_defect": 0.0}, "lowest_empty": {"eV": 3.58, "share_near_the_defect": 0.86}}}, "over_the_lowest_form_eV": {"r²SCAN": 0.0}}, {"form": "B", "emptiest_O_site_before_it_was_emptied": {"height_A": 0.96, "neighbours_A": {"Mg": [1.92, 1.98, 2.07, 2.1, 2.1]}, "next_atom_beyond_those_A": 2.8, "Voronoi_volume_A3": 11.5}, "nearest_atom_to_that_site_now_A": 2.06, "levels": {"r²SCAN": {"highest_filled": {"eV": 0.35, "share_near_the_defect": 0.0}, "lowest_empty": {"eV": 2.69, "share_near_the_defect": 0.85}}, "HSE06": {"highest_filled": {"eV": 0.33, "share_near_the_defect": 0.0}, "lowest_empty": {"eV": 3.59, "share_near_the_defect": 0.86}}}, "over_the_lowest_form_eV": {"r²SCAN": 0.0}}, {"form": "C", "emptiest_O_site_before_it_was_emptied": {"height_A": 2.53, "neighbours_A": {"Mg": [2.03, 2.07, 2.08, 2.1, 2.1]}, "next_atom_beyond_those_A": 2.92, "Voronoi_volume_A3": 13.6}, "nearest_atom_to_that_site_now_A": 2.21, "levels": {"r²SCAN": {"highest_filled": {"eV": 0.38, "share_near_the_defect": 0.0}, "lowest_empty": {"eV": 2.61, "share_near_the_defect": 0.85}}}, "over_the_lowest_form_eV": {"r²SCAN": 0.26}}, {"form": "D", "emptiest_O_site_before_it_was_emptied": {"height_A": 2.53, "neighbours_A": {"Mg": [2.03, 2.07, 2.08, 2.1, 2.1]}, "next_atom_beyond_those_A": 2.92, "Voronoi_volume_A3": 13.6}, "nearest_atom_to_that_site_now_A": 2.21, "levels": {"r²SCAN": {"highest_filled": {"eV": 0.42, "share_near_the_defect": 0.0}, "lowest_empty": {"eV": 2.62, "share_near_the_defect": 0.85}}}, "over_the_lowest_form_eV": {"r²SCAN": 0.27}}, {"form": "E", "emptiest_O_site_before_it_was_emptied": {"height_A": 3.71, "neighbours_A": {"Mg": [2.07, 2.08, 2.1, 2.1, 2.12, 2.14]}, "next_atom_beyond_those_A": 2.96, "Voronoi_volume_A3": 9.3}, "nearest_atom_to_that_site_now_A": 2.24, "levels": {"r²SCAN": {"highest_filled": {"eV": 0.38, "share_near_the_defect": 0.0}, "lowest_empty": {"eV": 2.91, "share_near_the_defect": 0.9}}}, "over_the_lowest_form_eV": {"r²SCAN": 0.27}}, {"form": "F", "emptiest_O_site_before_it_was_emptied": {"height_A": 3.7, "neighbours_A": {"Mg": [2.07, 2.08, 2.1, 2.1, 2.12, 2.14]}, "next_atom_beyond_those_A": 2.96, "Voronoi_volume_A3": 9.3}, "nearest_atom_to_that_site_now_A": 2.24, "levels": {"r²SCAN": {"highest_filled": {"eV": 0.4, "share_near_the_defect": 0.0}, "lowest_empty": {"eV": 2.93, "share_near_the_defect": 0.9}}}, "over_the_lowest_form_eV": {"r²SCAN": 0.28}}, {"form": "G", "emptiest_O_site_before_it_was_emptied": {"height_A": 3.3, "neighbours_A": {"Mg": [2.07, 2.1, 2.1, 2.1, 2.21, 2.21]}, "next_atom_beyond_those_A": 2.8, "Voronoi_volume_A3": 9.6}, "nearest_atom_to_that_site_now_A": 2.27, "levels": {"r²SCAN": {"highest_filled": {"eV": 0.46, "share_near_the_defect": 0.0}, "lowest_empty": {"eV": 2.67, "share_near_the_defect": 0.9}}}, "over_the_lowest_form_eV": {"r²SCAN": 0.29}}, {"form": "H", "emptiest_O_site_before_it_was_emptied": {"height_A": 3.29, "neighbours_A": {"Mg": [2.07, 2.1, 2.1, 2.1, 2.21, 2.21]}, "next_atom_beyond_those_A": 2.8, "Voronoi_volume_A3": 9.6}, "nearest_atom_to_that_site_now_A": 2.28, "levels": {"r²SCAN": {"highest_filled": {"eV": 0.44, "share_near_the_defect": 0.0}, "lowest_empty": {"eV": 2.63, "share_near_the_defect": 0.9}}}, "over_the_lowest_form_eV": {"r²SCAN": 0.31}}, {"form": "I", "emptiest_O_site_before_it_was_emptied": {"height_A": 2.06, "neighbours_A": {"Mg": [2.02, 2.04, 2.1, 2.1, 2.13]}, "next_atom_beyond_those_A": 2.93, "Voronoi_volume_A3": 14.0}, "nearest_atom_to_that_site_now_A": 2.27, "levels": {"r²SCAN": {"highest_filled": {"eV": 0.36, "share_near_the_defect": 0.0}, "lowest_empty": {"eV": 2.46, "share_near_the_defect": 0.82}}}, "over_the_lowest_form_eV": {"r²SCAN": 0.56}}, {"form": "J", "emptiest_O_site_before_it_was_emptied": {"height_A": 2.07, "neighbours_A": {"Mg": [2.02, 2.04, 2.1, 2.1, 2.13]}, "next_atom_beyond_those_A": 2.93, "Voronoi_volume_A3": 14.0}, "nearest_atom_to_that_site_now_A": 2.28, "levels": {"r²SCAN": {"highest_filled": {"eV": 0.34, "share_near_the_defect": 0.0}, "lowest_empty": {"eV": 2.45, "share_near_the_defect": 0.82}}}, "over_the_lowest_form_eV": {"r²SCAN": 0.56}}, {"form": "K", "emptiest_O_site_before_it_was_emptied": {"height_A": 1.15, "neighbours_A": {"Mg": [2.04, 2.06, 2.1, 2.1, 2.22, 2.29]}, "next_atom_beyond_those_A": 2.94, "Voronoi_volume_A3": 9.9}, "nearest_atom_to_that_site_now_A": 2.24, "levels": {"r²SCAN": {"highest_filled": {"eV": 0.31, "share_near_the_defect": 0.0}, "lowest_empty": {"eV": 2.61, "share_near_the_defect": 0.88}}}, "over_the_lowest_form_eV": {"r²SCAN": 0.72}}, {"form": "L", "emptiest_O_site_before_it_was_emptied": {"height_A": 1.59, "neighbours_A": {"Mg": [2.05, 2.06, 2.1, 2.1, 2.18]}, "next_atom_beyond_those_A": 2.93, "Voronoi_volume_A3": 12.0}, "nearest_atom_to_that_site_now_A": 2.28, "levels": {"r²SCAN": {"highest_filled": {"eV": 0.44, "share_near_the_defect": 0.0}, "lowest_empty": {"eV": 2.11, "share_near_the_defect": 0.8}}}, "over_the_lowest_form_eV": {"r²SCAN": 0.78}}, {"form": "M", "emptiest_O_site_before_it_was_emptied": {"height_A": 1.15, "neighbours_A": {"Mg": [2.04, 2.06, 2.1, 2.1, 2.22, 2.29]}, "next_atom_beyond_those_A": 2.94, "Voronoi_volume_A3": 9.9}, "nearest_atom_to_that_site_now_A": 2.25, "levels": {"r²SCAN": {"highest_filled": {"eV": 0.35, "share_near_the_defect": 0.0}, "lowest_empty": {"eV": 2.39, "share_near_the_defect": 0.88}}}, "over_the_lowest_form_eV": {"r²SCAN": 0.8}}, {"form": "N", "emptiest_O_site_before_it_was_emptied": {"height_A": 1.14, "neighbours_A": {"Mg": [2.04, 2.06, 2.1, 2.1, 2.22, 2.29]}, "next_atom_beyond_those_A": 2.94, "Voronoi_volume_A3": 9.9}, "nearest_atom_to_that_site_now_A": 2.25, "levels": {"r²SCAN": {"highest_filled": {"eV": 0.38, "share_near_the_defect": 0.0}, "lowest_empty": {"eV": 2.41, "share_near_the_defect": 0.88}}}, "over_the_lowest_form_eV": {"r²SCAN": 0.81}}], "main_hops": [{"hop": 1, "between_forms": ["I", "D"], "atoms_that_move_A": [["O", 2.6]], "O_at_the_top": {"height_A": 1.65, "neighbours_A": {"Mg": [1.82, 1.83]}, "next_atom_beyond_those_A": 3.05, "Voronoi_volume_A3": 22.5, "Bader_charge_e": -1.68}, "levels": {"r²SCAN": {"highest_filled": {"eV": 0.4, "share_near_the_defect": 0.0}, "lowest_empty": {"eV": 3.52, "share_near_the_defect": 0.73}}, "HSE06": {"highest_filled": {"eV": 0.39, "share_near_the_defect": 0.0}, "lowest_empty": {"eV": 4.46, "share_near_the_defect": 0.75}}}, "top_over_its_two_ends_eV": {"r²SCAN": [0.9, 1.2]}, "top_over_the_lowest_form_eV": {"r²SCAN": 1.46}}, {"hop": 2, "between_forms": ["I", "D"], "atoms_that_move_A": [["O", 2.6]], "O_at_the_top": {"height_A": 1.66, "neighbours_A": {"Mg": [1.82, 1.83]}, "next_atom_beyond_those_A": 3.04, "Voronoi_volume_A3": 22.4, "Bader_charge_e": -1.68}, "levels": {"r²SCAN": {"highest_filled": {"eV": 0.39, "share_near_the_defect": 0.0}, "lowest_empty": {"eV": 3.52, "share_near_the_defect": 0.73}}, "HSE06": {"highest_filled": {"eV": 0.39, "share_near_the_defect": 0.0}, "lowest_empty": {"eV": 4.46, "share_near_the_defect": 0.75}}}, "top_over_its_two_ends_eV": {"r²SCAN": [0.9, 1.2]}, "top_over_the_lowest_form_eV": {"r²SCAN": 1.47}}, {"hop": 3, "between_forms": ["J", "E"], "atoms_that_move_A": [["O", 2.88]], "O_at_the_top": {"height_A": 2.68, "neighbours_A": {"Mg": [1.89, 1.94]}, "next_atom_beyond_those_A": 2.24, "Voronoi_volume_A3": 12.5, "Bader_charge_e": -1.72}, "levels": {"r²SCAN": {"highest_filled": {"eV": 0.43, "share_near_the_defect": 0.0}, "lowest_empty": {"eV": 3.22, "share_near_the_defect": 0.69}}}, "top_over_its_two_ends_eV": {"r²SCAN": [1.39, 1.68]}, "top_over_the_lowest_form_eV": {"r²SCAN": 1.96}}, {"hop": 4, "between_forms": ["I", "F"], "atoms_that_move_A": [["O", 2.88]], "O_at_the_top": {"height_A": 2.67, "neighbours_A": {"Mg": [1.89, 1.94]}, "next_atom_beyond_those_A": 2.23, "Voronoi_volume_A3": 12.5, "Bader_charge_e": -1.72}, "levels": {"r²SCAN": {"highest_filled": {"eV": 0.45, "share_near_the_defect": 0.0}, "lowest_empty": {"eV": 3.21, "share_near_the_defect": 0.69}}}, "top_over_its_two_ends_eV": {"r²SCAN": [1.4, 1.69]}, "top_over_the_lowest_form_eV": {"r²SCAN": 1.96}}, {"hop": 5, "between_forms": ["M", "B"], "atoms_that_move_A": [["O", 2.75]], "O_at_the_top": {"height_A": 0.13, "neighbours_A": {"Mg": [1.82, 1.84]}, "next_atom_beyond_those_A": 2.4, "Voronoi_volume_A3": 11.8, "Bader_charge_e": -1.73}, "levels": {"r²SCAN": {"highest_filled": {"eV": 0.32, "share_near_the_defect": 0.0}, "lowest_empty": {"eV": 3.25, "share_near_the_defect": 0.64}}, "HSE06": {"highest_filled": {"eV": 0.28, "share_near_the_defect": 0.0}, "lowest_empty": {"eV": 4.17, "share_near_the_defect": 0.67}}}, "top_over_its_two_ends_eV": {"r²SCAN": [1.53, 2.33]}, "top_over_the_lowest_form_eV": {"r²SCAN": 2.33}}, {"hop": 6, "between_forms": ["N", "A"], "atoms_that_move_A": [["O", 2.75]], "O_at_the_top": {"height_A": 0.13, "neighbours_A": {"Mg": [1.82, 1.84]}, "next_atom_beyond_those_A": 2.39, "Voronoi_volume_A3": 11.8, "Bader_charge_e": -1.73}, "levels": {"r²SCAN": {"highest_filled": {"eV": 0.33, "share_near_the_defect": 0.0}, "lowest_empty": {"eV": 3.25, "share_near_the_defect": 0.64}}, "HSE06": {"highest_filled": {"eV": 0.28, "share_near_the_defect": 0.0}, "lowest_empty": {"eV": 4.17, "share_near_the_defect": 0.67}}}, "top_over_its_two_ends_eV": {"r²SCAN": [1.53, 2.33]}, "top_over_the_lowest_form_eV": {"r²SCAN": 2.33}}], "lowest_route_along_[001]": {"hops_in_a_repeat": 2, "repeat_A": {"[001]": 4.2, "[1-50]": 0.0}, "highest_hop": 2, "migration_barrier_eV": {"r²SCAN": 1.47, "HSE06": 1.46, "DD-PBE0": 1.51, "PBEsol": 1.4}}, "lowest_route_along_[1-50]": {"hops_in_a_repeat": 10, "repeat_A": {"[001]": 0.0, "[1-50]": 21.44}, "highest_hop": 6, "migration_barrier_eV": {"r²SCAN": 2.33, "HSE06": 2.3, "DD-PBE0": 2.35, "PBEsol": 2.15}}}], "result": {"in the perfect crystal": {"migration_barrier_eV": {"r²SCAN": 2.23, "HSE06": 2.17, "DD-PBE0": 2.22, "PBEsol": 2.07}}, "along [001]": {"migration_barrier_eV": {"r²SCAN": 1.47, "HSE06": 1.46, "DD-PBE0": 1.51, "PBEsol": 1.4}}, "along [1-50]": {"migration_barrier_eV": {"r²SCAN": 2.33, "HSE06": 2.3, "DD-PBE0": 2.35, "PBEsol": 2.15}}, "easiest_direction_less_the_perfect_crystal_eV": {"r²SCAN": -0.76, "HSE06": -0.7, "DD-PBE0": -0.71, "PBEsol": -0.68}, "agreement": "The methods agree on the sign. In r²SCAN, HSE06, DD-PBE0 and PBEsol the migration barrier is lower along the boundary. They span 0.08 eV, or 11% of the largest. A charged cell gives no segregation energy, so this doesn't say whether the boundary carries more or less than the crystal. A barrier can be higher only because the defect is bound.", "log10_rates": {"about": "The common logarithm of (kT/h) exp(−E/kT), per second, with that migration barrier as E. The prefactor is assumed, and entropies and correlation are left out, so it may be off by a few powers of ten. It's for a defect that is already there.", "at_400_C": {"easiest direction": {"r²SCAN": 2.1, "HSE06": 2.2, "DD-PBE0": 1.8, "PBEsol": 2.7, "spread": 0.9}, "perfect crystal": {"r²SCAN": -3.5, "HSE06": -3.1, "DD-PBE0": -3.5, "PBEsol": -2.4, "spread": 1.1}}, "at_1000_C": {"easiest direction": {"r²SCAN": 7.6, "HSE06": 7.6, "DD-PBE0": 7.4, "PBEsol": 7.9, "spread": 0.5}, "perfect crystal": {"r²SCAN": 4.6, "HSE06": 4.8, "DD-PBE0": 4.6, "PBEsol": 5.2, "spread": 0.6}}}}, "structures": {"of": "the O vacancy, at the boundary, relaxed in r²SCAN", "cell_A": [[8.4075, 0.0, 0.0], [4.2038, 10.7176, 0.0], [-2.1019, -2.0611, 32.6213]], "boundary_at_z_A": 16.31, "symbols": "Mg Mg Mg Mg Mg Mg Mg Mg Mg Mg Mg Mg O O O O O O O O O O O O Mg Mg Mg Mg Mg Mg Mg Mg Mg Mg Mg Mg Mg Mg Mg Mg Mg Mg Mg Mg Mg Mg Mg Mg Mg Mg Mg Mg Mg Mg Mg Mg Mg Mg Mg Mg Mg Mg Mg Mg Mg Mg Mg Mg Mg Mg Mg Mg Mg Mg Mg Mg Mg Mg Mg Mg Mg Mg Mg Mg Mg Mg Mg Mg Mg Mg Mg Mg Mg Mg Mg Mg Mg Mg Mg Mg Mg Mg Mg Mg Mg Mg Mg Mg Mg Mg Mg Mg Mg Mg Mg Mg Mg Mg Mg Mg Mg Mg Mg Mg Mg Mg Mg Mg Mg Mg Mg Mg Mg Mg Mg Mg Mg Mg Mg Mg Mg Mg Mg Mg Mg Mg Mg Mg Mg Mg Mg Mg Mg Mg Mg Mg Mg Mg O O O O O O O O O O O O O O O O O O O O O O O O O O O O O O O O O O O O O O O O O O O O O O O O O O O O O O O O O O O O O O O O O O O O O O O O O O O O O O O O O O O O O O O O O O O O O O O O O O O O O O O O O O O O O O O O O O O O O O O O O O O O O O O O O O O O O", "lowest_form_A": [[0.0, 4.77, 0.74], [2.1, 2.75, 0.94], [0.0, 0.73, 1.41], [0.0, -1.33, 30.79], [2.1, 0.68, 31.26], [0.0, 2.71, 31.46], [4.2, 4.77, 0.74], [6.31, 2.75, 0.94], [4.2, 0.73, 1.41], [4.2, -1.33, 30.79], [6.31, 0.68, 31.26], [4.2, 2.71, 31.46], [2.1, 4.81, 0.75], [0.0, 2.74, 0.93], [2.1, 0.73, 1.37], [2.1, -1.33, 30.83], [0.0, 0.68, 31.27], [2.1, 2.74, 31.45], [6.31, 4.81, 0.75], [4.2, 2.74, 0.93], [6.31, 0.73, 1.37], [6.31, -1.33, 30.83], [4.2, 0.68, 31.27], [6.31, 2.74, 31.45], [2.1, 9.47, 1.89], [0.0, 7.51, 2.36], [2.1, 5.43, 2.62], [0.0, 3.25, 3.08], [2.1, 1.23, 3.48], [0.0, 9.91, 3.94], [2.1, 7.85, 4.35], [0.0, 5.78, 4.73], [2.1, 3.72, 5.12], [0.0, 1.66, 5.56], [2.1, 10.33, 5.99], [0.0, 8.26, 6.4], [2.1, 6.2, 6.79], [-0.0, 4.14, 7.2], [2.1, 2.08, 7.62], [0.0, 0.02, 8.04], [2.1, 8.68, 8.46], [-0.0, 6.62, 8.86], [2.1, 4.56, 9.25], [-0.0, 2.5, 9.67], [2.1, 0.44, 10.1], [0.0, 9.11, 10.53], [2.1, 7.04, 10.91], [-0.01, 4.98, 11.3], [2.1, 2.9, 11.72], [0.0, 0.86, 12.17], [2.1, 9.57, 12.62], [0.01, 7.53, 13.02], [2.1, 5.31, 13.28], [0.0, 3.26, 13.76], [2.1, 1.32, 14.24], [0.02, -0.64, 14.72], [2.1, 8.22, 15.21], [-0.2, 6.02, 15.32], [2.1, 5.96, 17.4], [0.01, 7.98, 17.46], [2.1, -0.73, 17.93], [0.0, 1.25, 18.4], [2.1, 3.19, 18.89], [0.01, 5.26, 19.17], [2.1, 7.46, 19.7], [0.0, -1.23, 20.02], [2.1, 0.8, 20.46], [-0.0, 2.86, 20.89], [2.1, 4.92, 21.3], [-0.01, 6.99, 21.68], [2.1, 9.06, 22.12], [0.0, 0.39, 22.52], [2.1, 2.45, 22.94], [-0.0, 4.52, 23.35], [2.1, 6.58, 23.75], [-0.0, 8.64, 24.16], [2.1, -0.01, 24.58], [0.0, 2.04, 25.0], [2.1, 4.11, 25.41], [0.0, 6.17, 25.8], [2.1, 8.24, 26.22], [0.0, -0.43, 26.64], [2.1, 1.63, 27.08], [0.0, 3.7, 27.47], [2.1, 5.77, 27.85], [0.0, 7.84, 28.27], [2.1, -0.85, 28.72], [0.0, 1.18, 29.12], [2.1, 3.35, 29.57], [0.0, 5.43, 29.84], [2.1, 7.4, 30.31], [6.31, 9.47, 1.89], [4.2, 7.51, 2.36], [6.31, 5.43, 2.62], [4.2, 3.25, 3.08], [6.31, 1.23, 3.48], [4.2, 9.91, 3.94], [6.31, 7.85, 4.35], [4.2, 5.78, 4.73], [6.31, 3.72, 5.12], [4.2, 1.66, 5.56], [6.31, 10.33, 5.99], [4.2, 8.26, 6.4], [6.31, 6.2, 6.79], [4.2, 4.14, 7.2], [6.31, 2.09, 7.62], [4.2, 0.02, 8.04], [6.31, 8.68, 8.46], [4.21, 6.62, 8.86], [6.31, 4.57, 9.26], [4.2, 2.5, 9.67], [6.31, 0.44, 10.11], [4.2, 9.11, 10.53], [6.31, 7.06, 10.96], [4.21, 4.98, 11.3], [6.31, 2.91, 11.74], [4.2, 0.86, 12.17], [6.31, 9.54, 12.62], [4.2, 7.53, 13.02], [6.31, 5.34, 13.42], [4.2, 3.26, 13.76], [6.31, 1.34, 14.23], [4.19, -0.64, 14.72], [6.31, 8.07, 15.19], [4.41, 6.02, 15.32], [6.3, 5.92, 17.27], [4.19, 7.98, 17.46], [6.31, -0.72, 17.93], [4.2, 1.25, 18.4], [6.31, 3.19, 18.88], [4.2, 5.26, 19.17], [6.31, 7.46, 19.62], [4.2, -1.23, 20.02], [6.31, 0.8, 20.46], [4.2, 2.86, 20.89], [6.31, 4.92, 21.29], [4.21, 6.99, 21.68], [6.31, 9.06, 22.1], [4.2, 0.39, 22.52], [6.31, 2.45, 22.94], [4.2, 4.52, 23.35], [6.31, 6.58, 23.75], [4.2, 8.64, 24.16], [6.31, -0.01, 24.59], [4.2, 2.04, 25.0], [6.31, 4.11, 25.41], [4.2, 6.17, 25.8], [6.31, 8.24, 26.22], [4.2, -0.43, 26.64], [6.31, 1.63, 27.08], [4.2, 3.7, 27.47], [6.31, 5.77, 27.85], [4.2, 7.84, 28.27], [6.31, -0.85, 28.72], [4.2, 1.18, 29.12], [6.31, 3.35, 29.57], [4.2, 5.43, 29.84], [6.31, 7.4, 30.31], [0.0, 9.47, 1.87], [2.1, 7.48, 2.33], [0.0, 5.41, 2.66], [2.1, 3.26, 3.1], [0.0, 1.22, 3.51], [2.1, 9.91, 3.96], [0.0, 7.85, 4.38], [2.1, 5.78, 4.75], [0.0, 3.72, 5.15], [2.1, 1.66, 5.59], [0.0, 10.32, 6.02], [2.1, 8.26, 6.43], [-0.0, 6.2, 6.83], [2.1, 4.14, 7.23], [-0.0, 2.09, 7.65], [2.1, 0.02, 8.08], [0.0, 8.68, 8.51], [2.1, 6.62, 8.9], [-0.0, 4.57, 9.3], [2.1, 2.5, 9.71], [-0.0, 0.44, 10.14], [2.1, 9.09, 10.6], [0.02, 7.04, 11.02], [2.1, 4.99, 11.34], [0.01, 2.93, 11.76], [2.1, 0.87, 12.2], [0.01, 9.54, 12.66], [2.1, 7.42, 13.22], [0.07, 5.36, 13.53], [2.1, 3.36, 13.86], [0.01, 1.32, 14.27], [2.1, -0.68, 14.77], [0.03, 7.99, 15.19], [0.15, 5.84, 17.16], [2.1, 7.96, 17.29], [-0.0, -0.74, 17.83], [2.1, 1.24, 18.35], [0.0, 3.24, 18.82], [2.1, 5.31, 19.2], [0.01, 7.43, 19.52], [2.1, -1.24, 19.97], [-0.0, 0.79, 20.43], [2.1, 2.86, 20.88], [-0.01, 4.94, 21.23], [2.1, 7.0, 21.65], [0.0, 9.05, 22.05], [2.1, 0.39, 22.49], [-0.0, 2.46, 22.91], [2.1, 4.52, 23.31], [-0.0, 6.58, 23.71], [2.1, 8.64, 24.13], [0.0, -0.02, 24.55], [2.1, 2.05, 24.98], [0.0, 4.11, 25.38], [2.1, 6.17, 25.78], [0.0, 8.24, 26.19], [2.1, -0.43, 26.62], [0.0, 1.64, 27.05], [2.1, 3.7, 27.45], [0.0, 5.77, 27.82], [2.1, 7.84, 28.25], [0.0, -0.85, 28.7], [2.1, 1.18, 29.11], [0.0, 3.34, 29.55], [2.1, 5.41, 29.88], [0.0, 7.4, 30.35], [4.2, 9.47, 1.87], [6.31, 7.48, 2.33], [4.2, 5.41, 2.66], [6.31, 3.26, 3.1], [4.2, 1.22, 3.51], [6.31, 9.91, 3.96], [4.2, 7.85, 4.38], [6.31, 5.78, 4.75], [4.2, 3.72, 5.15], [6.31, 1.66, 5.59], [4.2, 10.32, 6.02], [6.31, 8.26, 6.44], [4.2, 6.2, 6.83], [6.31, 4.15, 7.23], [4.2, 2.09, 7.65], [6.31, 0.02, 8.09], [4.2, 8.68, 8.51], [6.31, 6.62, 8.92], [4.21, 4.57, 9.3], [6.31, 2.51, 9.72], [4.2, 0.44, 10.14], [6.31, 9.1, 10.58], [4.19, 7.04, 11.02], [6.31, 5.0, 11.4], [4.2, 2.93, 11.76], [6.31, 0.87, 12.19], [4.19, 9.54, 12.66], [6.31, 7.49, 13.07], [4.14, 5.36, 13.53], [6.31, 3.32, 13.8], [4.19, 1.32, 14.27], [6.31, -0.62, 14.76], [4.18, 7.99, 15.19], [6.31, 5.94, 15.35], [4.06, 5.84, 17.16], [6.31, 7.93, 17.4], [4.21, -0.74, 17.83], [6.31, 1.25, 18.35], [4.2, 3.24, 18.82], [6.31, 5.3, 19.1], [4.19, 7.43, 19.52], [6.31, -1.25, 19.96], [4.2, 0.79, 20.43], [6.31, 2.87, 20.87], [4.21, 4.94, 21.23], [6.31, 6.99, 21.62], [4.2, 9.05, 22.05], [6.31, 0.39, 22.49], [4.2, 2.46, 22.91], [6.31, 4.52, 23.31], [4.21, 6.58, 23.71], [6.31, 8.64, 24.12], [4.2, -0.02, 24.55], [6.31, 2.05, 24.98], [4.2, 4.11, 25.38], [6.31, 6.17, 25.78], [4.2, 8.24, 26.19], [6.31, -0.42, 26.62], [4.2, 1.64, 27.05], [6.31, 3.7, 27.45], [4.2, 5.77, 27.82], [6.31, 7.84, 28.25], [4.2, -0.85, 28.7], [6.31, 1.18, 29.11], [4.2, 3.34, 29.55], [6.31, 5.41, 29.88], [4.2, 7.4, 30.35]], "top_of_the_easiest_route_A": [[0.0, 4.77, 0.74], [2.1, 2.75, 0.94], [0.0, 0.73, 1.41], [0.0, -1.33, 30.79], [2.1, 0.68, 31.26], [0.0, 2.71, 31.46], [4.2, 4.77, 0.74], [6.31, 2.75, 0.94], [4.2, 0.73, 1.41], [4.2, -1.33, 30.79], [6.31, 0.68, 31.26], [4.2, 2.71, 31.46], [2.1, 4.81, 0.75], [0.0, 2.74, 0.93], [2.1, 0.73, 1.37], [2.1, -1.33, 30.83], [0.0, 0.68, 31.27], [2.1, 2.74, 31.45], [6.31, 4.81, 0.75], [4.2, 2.74, 0.93], [6.31, 0.73, 1.37], [6.31, -1.33, 30.83], [4.2, 0.68, 31.27], [6.31, 2.74, 31.45], [2.1, 9.46, 1.9], [0.0, 7.5, 2.37], [2.1, 5.41, 2.64], [0.0, 3.24, 3.09], [2.1, 1.22, 3.49], [0.0, 9.9, 3.94], [2.1, 7.83, 4.36], [0.0, 5.76, 4.75], [2.1, 3.7, 5.14], [0.0, 1.64, 5.57], [2.1, 10.3, 5.99], [0.0, 8.24, 6.41], [2.11, 6.17, 6.81], [0.0, 4.11, 7.22], [2.11, 2.06, 7.63], [0.0, -0.01, 8.05], [2.11, 8.64, 8.46], [0.0, 6.58, 8.88], [2.11, 4.52, 9.29], [0.01, 2.46, 9.7], [2.11, 0.4, 10.1], [0.01, 9.06, 10.5], [2.11, 6.99, 10.95], [0.01, 4.94, 11.35], [2.11, 2.86, 11.76], [0.01, 0.8, 12.2], [2.11, 9.48, 12.52], [0.01, 7.46, 13.01], [2.11, 5.27, 13.46], [0.01, 3.2, 13.75], [2.12, 1.28, 14.28], [0.01, -0.72, 14.8], [2.11, 7.93, 15.13], [0.01, 5.9, 15.34], [2.12, 5.92, 17.24], [0.02, 7.93, 17.39], [2.13, -0.83, 17.25], [-0.16, 1.25, 18.33], [1.93, 3.44, 18.89], [-0.02, 5.43, 19.17], [2.09, 7.59, 19.55], [0.02, -1.15, 19.94], [2.13, 0.83, 20.53], [-0.0, 2.89, 20.87], [2.1, 5.01, 21.26], [-0.01, 7.06, 21.63], [2.1, 9.11, 22.06], [-0.01, 0.43, 22.52], [2.09, 2.5, 22.95], [-0.01, 4.56, 23.31], [2.1, 6.63, 23.72], [-0.0, 8.68, 24.14], [2.1, 0.02, 24.58], [-0.01, 2.08, 25.0], [2.1, 4.14, 25.4], [-0.0, 6.2, 25.78], [2.1, 8.26, 26.2], [-0.0, -0.4, 26.64], [2.1, 1.66, 27.08], [-0.0, 3.72, 27.46], [2.1, 5.79, 27.84], [-0.0, 7.85, 28.26], [2.1, -0.84, 28.72], [-0.0, 1.19, 29.12], [2.1, 3.36, 29.58], [-0.0, 5.44, 29.84], [2.1, 7.41, 30.31], [6.31, 9.46, 1.9], [4.21, 7.5, 2.37], [6.31, 5.41, 2.64], [4.21, 3.24, 3.09], [6.31, 1.22, 3.49], [4.21, 9.9, 3.94], [6.31, 7.83, 4.36], [4.21, 5.76, 4.75], [6.31, 3.7, 5.14], [4.21, 1.64, 5.57], [6.31, 10.3, 5.99], [4.21, 8.24, 6.41], [6.31, 6.17, 6.81], [4.21, 4.11, 7.22], [6.31, 2.06, 7.63], [4.21, -0.01, 8.05], [6.31, 8.64, 8.46], [4.21, 6.58, 8.88], [6.31, 4.52, 9.29], [4.21, 2.46, 9.7], [6.31, 0.4, 10.1], [4.21, 9.06, 10.5], [6.31, 6.99, 10.95], [4.21, 4.93, 11.35], [6.31, 2.86, 11.76], [4.21, 0.8, 12.2], [6.31, 9.48, 12.53], [4.21, 7.46, 13.01], [6.31, 5.26, 13.46], [4.21, 3.2, 13.76], [6.31, 1.26, 14.27], [4.22, -0.72, 14.8], [6.31, 7.89, 15.1], [4.2, 5.9, 15.35], [6.3, 5.92, 17.23], [4.21, 7.96, 17.38], [6.32, -0.68, 17.34], [4.35, 1.12, 18.26], [6.47, 3.25, 18.82], [4.2, 5.57, 19.19], [6.31, 7.63, 19.55], [4.2, -1.18, 19.95], [6.29, 0.81, 20.42], [4.17, 2.86, 20.94], [6.29, 4.98, 21.23], [4.2, 7.09, 21.65], [6.3, 9.11, 22.08], [4.21, 0.41, 22.53], [6.3, 2.49, 22.93], [4.2, 4.56, 23.33], [6.3, 6.62, 23.72], [4.2, 8.68, 24.14], [6.3, 0.02, 24.58], [4.2, 2.08, 25.0], [6.3, 4.14, 25.4], [4.2, 6.2, 25.78], [6.3, 8.26, 26.2], [4.2, -0.4, 26.64], [6.3, 1.66, 27.08], [4.2, 3.72, 27.46], [6.3, 5.79, 27.84], [4.2, 7.85, 28.26], [6.3, -0.84, 28.72], [4.2, 1.19, 29.12], [6.3, 3.36, 29.58], [4.2, 5.44, 29.84], [6.3, 7.41, 30.31], [0.0, 9.46, 1.86], [2.1, 7.47, 2.33], [0.0, 5.4, 2.66], [2.1, 3.25, 3.09], [0.0, 1.21, 3.5], [2.1, 9.9, 3.95], [0.0, 7.83, 4.38], [2.1, 5.76, 4.75], [0.0, 3.7, 5.16], [2.1, 1.64, 5.59], [0.0, 10.3, 6.01], [2.11, 8.23, 6.43], [0.0, 6.17, 6.83], [2.11, 4.11, 7.24], [0.0, 2.05, 7.66], [2.11, -0.01, 8.07], [0.0, 8.64, 8.49], [2.11, 6.59, 8.91], [0.0, 4.53, 9.32], [2.11, 2.46, 9.73], [0.01, 0.39, 10.15], [2.11, 9.06, 10.55], [0.01, 7.01, 10.99], [2.11, 4.95, 11.39], [0.0, 2.85, 11.76], [2.11, 0.77, 12.24], [0.01, 9.5, 12.7], [2.11, 7.51, 13.06], [0.01, 5.31, 13.46], [2.11, 3.23, 13.8], [0.01, 1.25, 14.32], [2.11, -0.68, 15.16], [0.0, 7.96, 15.2], [2.11, 5.9, 15.34], [0.01, 5.88, 17.27], [2.12, 7.98, 17.43], [0.11, -0.6, 17.66], [0.02, 3.21, 18.78], [2.11, 5.4, 19.18], [-0.02, 7.51, 19.55], [2.11, -1.11, 19.97], [0.04, 0.86, 20.33], [2.11, 2.9, 20.82], [-0.02, 4.97, 21.19], [2.1, 7.05, 21.6], [-0.01, 9.12, 22.04], [2.1, 0.45, 22.5], [-0.01, 2.49, 22.86], [2.1, 4.56, 23.27], [-0.01, 6.62, 23.67], [2.1, 8.68, 24.1], [-0.0, 0.03, 24.54], [2.09, 2.08, 24.96], [-0.01, 4.14, 25.35], [2.1, 6.2, 25.75], [-0.0, 8.26, 26.17], [2.1, -0.4, 26.6], [-0.0, 1.66, 27.04], [2.1, 3.72, 27.44], [-0.0, 5.79, 27.8], [2.1, 7.85, 28.23], [-0.0, -0.84, 28.69], [2.1, 1.2, 29.1], [-0.0, 3.35, 29.54], [2.1, 5.42, 29.86], [-0.0, 7.4, 30.32], [4.2, 9.46, 1.86], [6.31, 7.47, 2.33], [4.2, 5.4, 2.66], [6.31, 3.25, 3.09], [4.21, 1.21, 3.5], [6.31, 9.9, 3.95], [4.21, 7.83, 4.38], [6.31, 5.76, 4.75], [4.21, 3.7, 5.16], [6.31, 1.64, 5.59], [4.21, 10.3, 6.01], [6.31, 8.23, 6.43], [4.21, 6.17, 6.83], [6.31, 4.11, 7.24], [4.21, 2.05, 7.66], [6.31, -0.01, 8.07], [4.21, 8.64, 8.49], [6.31, 6.58, 8.91], [4.21, 4.53, 9.32], [6.31, 2.46, 9.73], [4.21, 0.39, 10.15], [6.31, 9.06, 10.55], [4.21, 7.01, 10.99], [6.31, 4.94, 11.39], [4.21, 2.86, 11.76], [6.32, 0.77, 12.24], [4.21, 9.51, 12.71], [6.31, 7.5, 13.06], [4.21, 5.31, 13.46], [6.31, 3.23, 13.82], [4.21, 1.23, 14.29], [6.32, -0.66, 15.18], [4.22, 7.96, 15.21], [6.31, 5.87, 15.34], [4.2, 5.88, 17.28], [6.3, 7.92, 17.44], [4.16, -0.73, 17.66], [6.29, 1.33, 18.23], [3.2, 2.51, 17.97], [6.25, 5.23, 19.11], [4.22, 7.56, 19.55], [6.31, -1.15, 19.98], [4.2, 0.87, 20.34], [6.25, 2.88, 20.77], [4.19, 4.93, 21.14], [6.29, 7.04, 21.58], [4.21, 9.12, 22.04], [6.3, 0.45, 22.46], [4.2, 2.49, 22.9], [6.29, 4.55, 23.26], [4.2, 6.62, 23.67], [6.3, 8.68, 24.1], [4.2, 0.02, 24.54], [6.3, 2.08, 24.95], [4.2, 4.14, 25.35], [6.3, 6.2, 25.75], [4.2, 8.26, 26.17], [6.3, -0.4, 26.6], [4.2, 1.66, 27.04], [6.3, 3.72, 27.44], [4.2, 5.79, 27.8], [6.3, 7.85, 28.23], [4.2, -0.84, 28.69], [6.3, 1.2, 29.1], [4.2, 3.35, 29.54], [6.3, 5.42, 29.86], [4.2, 7.4, 30.32]]}, "run_times": ["search for forms and paths on the learned potential PET-MAD (291 atoms): 4,828 s on 16 vCPUs (Intel Xeon).", "r²SCAN relaxations of forms, paths and saddles in the DFT code, 67 runs (291 atoms): 118 to 5,167 s each on 16 vCPUs (AMD EPYC, AMD EPYC 9755, Intel Xeon, Intel Xeon 6975P-C).", "search for forms and paths on the learned potential PET-MAD, 15 runs (127 to 291 atoms): 2 to 758 s each on 8 vCPUs (AMD EPYC, Intel Xeon).", "r²SCAN single point, with a search for lower electronic states, in the DFT code, 20 runs (291 atoms): 20 to 30 s each on one H100.", "HSE06 stresses of the perfect crystal, for its lattice, in the DFT code (2 atoms): 10 s on 16 vCPUs (Intel Xeon).", "HSE06 single point, with a search for lower electronic states, in the DFT code, 6 runs (291 atoms): 71 to 79 s each on one H100.", "r²SCAN electronic permittivity of the perfect crystal (2 atoms): 8 s on 16 vCPUs (Intel Xeon).", "DD-PBE0 stresses of the perfect crystal, for its lattice, in the DFT code (2 atoms): 11 s on 16 vCPUs (AMD EPYC).", "DD-PBE0 single point, with a search for lower electronic states, in the DFT code, 6 runs (291 atoms): 97 to 113 s each on one H100.", "PBEsol stresses of the perfect crystal, for its lattice, in the DFT code (2 atoms): 7 s on 16 vCPUs (Intel Xeon).", "PBEsol single point, with a search for lower electronic states, in the DFT code, 6 runs (291 atoms): 16 to 25 s each on one H100.", "r²SCAN single point, with a search for lower electronic states, in the DFT code (292 atoms): 18 s on one H200.", "HSE06 single point, with a search for lower electronic states, in the DFT code, 4 runs (127 to 292 atoms): 18 to 72 s each on one H200.", "DD-PBE0 single point, with a search for lower electronic states, in the DFT code, 4 runs (127 to 292 atoms): 20 to 91 s each on one H200.", "PBEsol single point, with a search for lower electronic states, in the DFT code (292 atoms): 17 s on one H200.", "r²SCAN band edges of the perfect crystal (2 atoms): 8 s on 16 vCPUs (Intel Xeon).", "HSE06 band edges of the perfect crystal (2 atoms): 7 s on 16 vCPUs (Intel Xeon).", "DD-PBE0 band edges of the perfect crystal (2 atoms): 8 s on 16 vCPUs (AMD EPYC).", "PBEsol band edges of the perfect crystal (2 atoms): 5 s on 16 vCPUs (Intel Xeon).", "r²SCAN relaxations of forms, paths and saddles in the DFT code, 4 runs (127 atoms): 112 to 748 s each on 8 vCPUs (AMD EPYC, Intel Xeon).", "r²SCAN single point, with a search for lower electronic states, in the DFT code, 3 runs (127 to 128 atoms): 210 to 222 s each on 8 vCPUs (AMD EPYC).", "PBEsol single point, with a search for lower electronic states, in the DFT code, 3 runs (127 to 128 atoms): 144 to 170 s each on 8 vCPUs (AMD EPYC, Intel Xeon)."]}